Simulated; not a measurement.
{"formula": "La8RuIn3", "space_group": "P6_3mc", "property": "orbital make-up of the electronic states", "method": {"name": "r²SCAN, with Löwdin's projections of the states", "program": "our DFT code", "known_error": "In our tests on 61 crystals, our DFT code and VASP agreed within 0.05 eV on a centre and 1 point on a share nine times in ten, but another choice of orbitals often changes a share by 10 to 60% of itself, and typically moves a centre by 0.1 eV, or by 0.3 for an early metal's d and 0.7 for a metal's p."}, "notes": ["Our DFT code projects the states on free atoms' orbitals, made orthogonal by Löwdin's method, and our own script averages over energy, so counts and shares are approximate.", "A shell's centre is the mean energy of the middle 80% of its filled states, over all its element's atoms, and its marks are the means around their 10% and 90% points. Its count includes its share of the bonds, so a formally empty shell has one too.", "Energies are from the Fermi level, and states are counted down to −12 eV, or −17 for La 5d, In 5s and In 5p. A shell may have gaps between its marks, so its centre is a mean and needn't be a level. Weight in a distant band can pull a mark far out, and the centre too.", "Densities of states are of both spins, and are converged to about 5%, except beside narrow peaks and in dips. Those at the Fermi level are averaged over about 0.1 eV, so beside a steep edge they take in its tail.", "The rest of the states lies in shells that aren't named, such as most elements' outer s, or in no orbital, as between the atoms. Most metals' empty p shells aren't projected on, so their neighbours' counts and shares take in part of that weight.", "The d shell of La is wide enough to take in part of the neighbours' states, so its weight in the filled states and at the Fermi level can be too high.", "The f shell of La is empty in the free atom, so its count is mixed in from other states, and its weight in the filled states and at the Fermi level depends much on the projection.", "These states are calculated without spin–orbit coupling, which would split In 5p."], "structure": {"cell": {"a": 11.081, "c": 7.218}, "sites": [["La", "2a", 0, 0, 0], ["La", "2b", "1/3", "2/3", 0.1043], ["La", "6c", 0.1745, 0.8255, 0.7846], ["La", "6c", 0.4612, 0.5388, 0.5058], ["Ru", "2b", "1/3", "2/3", 0.7192], ["In", "6c", 0.164, 0.836, 0.2541]], "relaxed_in": "r²SCAN", "starting_structure": "a guess, made by putting other elements into another crystal's structure, and relaxing or resizing it with learned potentials"}, "values": {"filled_shells": {"La 5d": {"electrons_per_atom": 2.2, "centre_eV": -1.44, "lower_mark_eV": -3.7, "upper_mark_eV": -0.3}, "La 4f": {"electrons_per_atom": 0.1, "centre_eV": -1.18, "lower_mark_eV": -2.7, "upper_mark_eV": -0.2}, "Ru 4d": {"electrons_per_atom": 7.3, "centre_eV": -2.17, "lower_mark_eV": -2.6, "upper_mark_eV": -1.3}, "In 5s": {"electrons_per_atom": 1.2, "centre_eV": -5.33, "lower_mark_eV": -5.7, "upper_mark_eV": -4.7}, "In 5p": {"electrons_per_atom": 2.2, "centre_eV": -1.3, "lower_mark_eV": -2.3, "upper_mark_eV": -0.5}}, "states_at_the_fermi_level_per_eV_per_atom": 0.55, "mean_states_per_eV_per_atom_in_ranges_from_the_fermi_level": {"−1.5 to 0 eV": 0.92, "−0.3 to 0 eV": 0.78, "0 to 0.3 eV": 0.56, "0 to 1.5 eV": 1.42}, "shares_at_the_fermi_level_percent": {"La 5d": 68, "In 5p": 9, "La 4f": 7, "Ru 4d": 5, "In 5s": 1, "the rest": 11}, "states_at_the_fermi_level_per_eV_per_atom_of_its_element": {"La 5d": 0.56, "La 4f": 0.059, "Ru 4d": 0.3, "In 5s": 0.013, "In 5p": 0.19}}, "ground_state": {"method": "r²SCAN", "program": "our DFT code", "energy_above_hull_meV_per_atom": 0, "magnetic_order": "none"}, "notes_on_the_results": {"notes": ["Within 1.5 eV of the Fermi level the density of states, per eV and atom and averaged over about 0.1 eV, is highest (2.22) at the upper end of that range. Within 1.5 eV of the Fermi level it is lowest (0.47) at +0.10 eV."]}, "run_times": {"this_property": ["Our DFT code, r²SCAN single point with density of states (24 atoms, 80 k-points, 441-point k-mesh for the density of states): 4.6 min on 16 vCPUs (Intel Xeon)."]}}